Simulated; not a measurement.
{"property": "how strain changes a point defect's energies", "host": "zinc-blende AlAs", "formula": "AlAs", "defect": "Ti on a site of Al", "symbol": "Ti_Al", "method": "Plane-wave PAW DFT, in a supercell of 256 sites with one k-point away from Γ, Gaussian smearing of 0.01 eV and no symmetry, at 0 K and without vibrations, dispersion or spin–orbit coupling. Each charge starts from its own lowest site, structure and spin, which a search of many sites, rebonded shapes and random moves had found in r²SCAN and HSE06, without strain. HSE06 relaxed the atoms to 0.005 eV/Å without strain, and to 0.01 at each strain of the series. DD-r²SCAN and r²SCAN each moved the atoms again, without strain. Each method has its own lattice and elastic constants, and its cutoff's middle is 390 eV in HSE06, 450 eV in DD-r²SCAN and 450 eV in r²SCAN. DD-r²SCAN is a dielectric-dependent global hybrid on r²SCAN, whose 12.1% of exact exchange is the inverse of r²SCAN's optical permittivity. G₀W₀ gives only the slope of the host's gap, on r²SCAN's orbitals and lattice and among 6×6×6 k-points. Each relaxed cell was searched for lower electronic states, with an open shell's net spin held. A strained one starts from the unstrained structure and magnetic order, so another form may come lower under strain. Dipoles come from the stress less the perfect supercell's, averaged over the defect's own symmetry. Charged formation energies have Kumagai and Oba's correction, with r²SCAN's static permittivity and its slope in the strain. Their dipoles take the band edge's own slope, in place of the program's estimated offset.", "known_error": "Against measurements, and as a share of their mean size, HSE06 missed the volumes of 12 dopants in Si, Ge, GaAs and diamond by 20% on average, the pressure shifts of 16 levels in Si, Ge, GaAs and InP by 19%, and the traceless dipoles of 6 defects in Si and diamond by 26%, with every clear sign right. Most of those levels' shifts are largely the band's own. No other host was checked, and so no oxide or nitride.", "definitions": "Strain and stress are positive in tension. The conventional cell's a lies along x and its b in the plane of x and y, and tensors are listed as xx, yy, zz, yz, xz and xy. The elastic dipole is minus the formation energy's slope in the strain, with the atoms' chemical potentials fixed. The relaxation volume is that energy's slope in the pressure, where 1 Å³ is 6.24 meV/GPa. It's the crystal's change of volume at a fixed number of sites. An atom's listed neighbours are only its nearest, and may leave out bonds that are over about a tenth longer. A charged defect's values depend on where its electrons go, and have the Fermi level tied to the valence band's top unless they name the conduction band. Where a strain splits either edge, dipoles and slopes take its mean, while the series takes the highest valence state and the lowest conduction one. Under biaxial strain the crystal is a film on the named plane with a free face, and under uniaxial stress a bar along the named direction with free sides, both by linear elasticity. Slopes are for the printed orientation under each equivalent plane or direction. The series takes at each sign the one that lowers the energy most, as if the defect could turn. Each charge is oriented and turned by itself, so the difference of two charges' printed slopes needn't be a level's.", "notes": [], "host_crystal": {"space_group": "F-43m", "a_b_c_Å": {"HSE06": [5.683, 5.683, 5.683], "DD-r²SCAN": [5.668, 5.668, 5.668], "r²SCAN": [5.679, 5.679, 5.679]}, "volume_per_atom_Å3": {"HSE06": 22.94, "DD-r²SCAN": 22.76, "r²SCAN": 22.89}, "bulk_modulus_GPa": {"HSE06": 76, "DD-r²SCAN": 78, "r²SCAN": 76}, "elastic_constants_in_HSE06_GPa": {"C11": 116, "C12": 55, "C44": 57}, "band_gap_eV": {"HSE06": 2.09, "DD-r²SCAN": 2.34, "r²SCAN": 1.81}, "gap_under_pressure_meV_per_GPa": {"HSE06": -21.4, "DD-r²SCAN": -18.2, "r²SCAN": -19.6, "G₀W₀": -13.2}, "dipole_to_add_per_unit_charge_for_the_conduction_band_in_HSE06_eV": [-1.6, -1.6, -1.6, 0.0, 0.0, 0.0]}, "states": [{"charge": 1, "net_spin_μB": 0, "structure_in_HSE06": {"point_group_within_0.04_Å": "-43m", "in_words": "One Ti has 4 As at 2.47 Å, and lies on a site of Al, which in the perfect crystal has 4 neighbours at a mean 2.46 Å.", "nearest_atoms_Å": ["Ti 0.00 0.00 0.00", "As -1.43 -1.43 -1.43", "As 1.43 1.43 -1.43", "As 1.43 -1.43 1.43", "As -1.43 1.43 1.43"]}, "Bader_charges_and_volumes_in_HSE06": "Ti +1.60 e and 12.4 Å³; the perfect host's Al +2.07 e and 7.4 Å³; the perfect host's As -2.07 e and 38.5 Å³", "elastic_dipole_eV": {"HSE06": [1.5, 1.5, 1.5, 0.0, 0.0, 0.0], "DD-r²SCAN": [1.7, 1.7, 1.7, 0.0, 0.0, 0.0], "r²SCAN": [1.7, 1.7, 1.7, 0.0, 0.0, 0.0]}, "relaxation_volume_Å3": {"HSE06": 3.3, "DD-r²SCAN": 3.4, "r²SCAN": 3.7}, "relaxation_volume_with_the_Fermi_level_at_the_conduction_band_Å3": {"HSE06": -0.2, "DD-r²SCAN": 0.5, "r²SCAN": 0.5}, "slopes_of_the_formation_energy": {"meV_per_%_of_biaxial_strain": {"(0 0 1), (0 1 0), (1 0 0)": {"HSE06": -16, "DD-r²SCAN": -17, "r²SCAN": -18}}, "meV_per_%_of_strain_under_uniaxial_stress": {"[1 1 0], [1 -1 0], [1 0 -1], [0 1 1], [0 1 -1], [1 0 1]": {"HSE06": -8, "DD-r²SCAN": -9, "r²SCAN": -9}}}}, {"charge": 0, "net_spin_μB": 1, "structure_in_HSE06": {"point_group_within_0.04_Å": "-42m", "in_words": "One Ti has 4 As at 2.53 Å, and lies on a site of Al, which in the perfect crystal has 4 neighbours at a mean 2.46 Å. The largest moments, in μB, are 0.94 on Ti.", "nearest_atoms_Å": ["Ti 0.00 0.00 0.00", "As -1.45 -1.45 -1.48", "As 1.45 1.45 -1.48", "As 1.45 -1.45 1.48", "As -1.45 1.45 1.48"]}, "Bader_charges_and_volumes_in_HSE06": "Ti +1.52 e and 13.2 Å³", "elastic_dipole_eV": {"HSE06": [2.3, 2.3, 3.7, 0.0, 0.0, 0.0], "DD-r²SCAN": [2.4, 2.4, 3.9, 0.0, 0.0, 0.0], "r²SCAN": [2.1, 2.1, 3.6, 0.0, 0.0, 0.0]}, "relaxation_volume_Å3": {"HSE06": 5.9, "DD-r²SCAN": 5.9, "r²SCAN": 5.6}, "slopes_of_the_formation_energy": {"meV_per_%_of_biaxial_strain": {"(0 0 1)": {"HSE06": -11, "DD-r²SCAN": -11, "r²SCAN": -9}, "(0 1 0), (1 0 0)": {"HSE06": -38, "DD-r²SCAN": -40, "r²SCAN": -37}}, "meV_per_%_of_strain_under_uniaxial_stress": {"[1 1 0], [1 -1 0]": {"HSE06": -6, "DD-r²SCAN": -5, "r²SCAN": -4}, "[1 0 -1], [0 1 1], [0 1 -1], [1 0 1]": {"HSE06": -19, "DD-r²SCAN": -20, "r²SCAN": -18}}}}, {"charge": -1, "net_spin_μB": 2, "structure_in_HSE06": {"point_group_within_0.04_Å": "-43m", "in_words": "One Ti has 4 As at 2.57 Å, and lies on a site of Al, which in the perfect crystal has 4 neighbours at a mean 2.46 Å. The largest moments, in μB, are 1.65 on Ti.", "nearest_atoms_Å": ["Ti 0.00 0.00 0.00", "As -1.48 -1.48 -1.48", "As 1.48 1.48 -1.48", "As 1.48 -1.48 1.48", "As -1.48 1.48 1.48"]}, "Bader_charges_and_volumes_in_HSE06": "Ti +1.28 e and 14.7 Å³", "elastic_dipole_eV": {"HSE06": [4.4, 4.4, 4.4, 0.0, 0.0, 0.0], "DD-r²SCAN": [4.6, 4.6, 4.6, 0.0, 0.0, 0.0], "r²SCAN": [3.9, 3.9, 3.9, 0.0, 0.0, 0.0]}, "relaxation_volume_Å3": {"HSE06": 9.4, "DD-r²SCAN": 9.4, "r²SCAN": 8.3}, "relaxation_volume_with_the_Fermi_level_at_the_conduction_band_Å3": {"HSE06": 12.8, "DD-r²SCAN": 12.3, "r²SCAN": 11.4}, "slopes_of_the_formation_energy": {"meV_per_%_of_biaxial_strain": {"(0 0 1), (0 1 0), (1 0 0)": {"HSE06": -46, "DD-r²SCAN": -48, "r²SCAN": -41}}, "meV_per_%_of_strain_under_uniaxial_stress": {"[1 1 0], [1 -1 0], [1 0 -1], [0 1 1], [0 1 -1], [1 0 1]": {"HSE06": -23, "DD-r²SCAN": -24, "r²SCAN": -20}}}}], "levels": [{"transition": "(+1/0)", "above_the_valence_band_eV": {"HSE06": 0.65, "DD-r²SCAN": 0.83, "r²SCAN": 0.75}, "growth_of_its_distance_from_the_valence_band_meV_per_GPa": {"HSE06": 16, "DD-r²SCAN": 16, "r²SCAN": 12}, "growth_of_its_distance_from_the_conduction_band_meV_per_GPa": {"HSE06": -38, "DD-r²SCAN": -34, "r²SCAN": -31}}, {"transition": "(0/-1)", "above_the_valence_band_eV": {"HSE06": 1.68, "DD-r²SCAN": 1.77, "r²SCAN": 1.54}, "growth_of_its_distance_from_the_valence_band_meV_per_GPa": {"HSE06": 22, "DD-r²SCAN": 22, "r²SCAN": 17}, "growth_of_its_distance_from_the_conduction_band_meV_per_GPa": {"HSE06": -43, "DD-r²SCAN": -40, "r²SCAN": -37}}], "agreement_of_the_methods": "Each of the defect's volumes and slopes has 3 methods. Of the 15 that aren't close to zero, they agree on every sign, and their range is a median 12% of the largest size. They agree on the order of the charges' volumes.", "series_in_HSE06": {"hydrostatic_pressure": {"volume_change_%": [-1.5, 0.0, 1.5], "pressure_GPa": [1.17, 0.0, -1.1], "band_gap_eV": [2.066, 2.091, 2.114], "charge_+1": {"change_in_formation_energy_meV": [25, 0, -22], "the_same_at_the_conduction_band_meV": [0, 0, 1], "mean_distance_from_Ti_to_its_4_nearest_As_Å": [2.464, 2.474, 2.483]}, "charge_0": {"change_in_formation_energy_meV": [42, 0, -41], "mean_distance_from_Ti_to_its_4_nearest_As_Å": [2.516, 2.528, 2.541]}, "charge_-1": {"change_in_formation_energy_meV": [66, 0, -67], "mean_distance_from_Ti_to_its_4_nearest_As_Å": [2.555, 2.569, 2.582]}, "(+1/0)_above_the_valence_band_eV": [0.665, 0.647, 0.628], "(0/-1)_above_the_valence_band_eV": [1.704, 1.681, 1.655]}, "biaxial_strain_on_(0 0 1)_unless_another_is_named": {"strain_%": [-2.0, -1.0, 0.0, 1.0, 2.0], "stress_GPa": [-2.53, -1.23, 0.0, 1.15, 2.24], "volume_change_per_unit_strain": 1.05, "band_gap_eV": [1.918, 2.006, 2.091, 1.98, 1.877], "rise_of_the_valence_top_beyond_its_mean_slope_meV": [76, 36, 0, 65, 129], "what_spin–orbit_coupling_would_add_to_that_rise_meV": [1, 0, 0, -27, -43], "charge_+1": {"change_in_formation_energy_meV": [91, 48, 0, 46, 83], "the_same_at_the_conduction_band_meV": [-82, -37, 0, -65, -131], "mean_distance_from_Ti_to_its_4_nearest_As_Å": [2.46, 2.466, 2.474, 2.481, 2.488]}, "charge_0": {"plane": ["(0 0 1)", "(0 0 1)", null, "(0 1 0)", "(0 1 0)"], "change_in_formation_energy_meV": [8, 8, 0, -43, -94], "mean_distance_from_Ti_to_its_4_nearest_As_Å": [2.513, 2.52, 2.528, 2.537, 2.545]}, "charge_-1": {"change_in_formation_energy_meV": [4, 8, 0, -115, -233], "mean_distance_from_Ti_to_its_4_nearest_As_Å": [2.55, 2.559, 2.569, 2.578, 2.588]}, "(+1/0)_above_the_valence_band_eV": [0.564, 0.607, 0.647, 0.558, 0.47], "(0/-1)_above_the_valence_band_eV": [1.676, 1.68, 1.681, 1.609, 1.542]}, "uniaxial_stress_along_[1 1 0]_unless_another_is_named": {"strain_%": [-1.0, 0.0, 1.0], "stress_GPa": [-1.19, 0.0, 1.14], "volume_change_per_unit_strain": 0.51, "band_gap_eV": [2.005, 2.091, 2.03], "rise_of_the_valence_top_beyond_its_mean_slope_meV": [62, 0, 31], "what_spin–orbit_coupling_would_add_to_that_rise_meV": [-25, 0, -3], "charge_+1": {"change_in_formation_energy_meV": [67, 0, 21], "the_same_at_the_conduction_band_meV": [-19, 0, -40], "mean_distance_from_Ti_to_its_4_nearest_As_Å": [2.47, 2.474, 2.477]}, "charge_0": {"direction": ["[1 1 0]", null, "[1 0 -1]"], "change_in_formation_energy_meV": [3, 0, -21], "mean_distance_from_Ti_to_its_4_nearest_As_Å": [2.525, 2.528, 2.532]}, "charge_-1": {"change_in_formation_energy_meV": [-41, 0, -56], "mean_distance_from_Ti_to_its_4_nearest_As_Å": [2.564, 2.569, 2.573]}, "(+1/0)_above_the_valence_band_eV": [0.583, 0.647, 0.605], "(0/-1)_above_the_valence_band_eV": [1.637, 1.681, 1.646]}}, "run_times": ["HSE06 relaxation and search for lower states of the perfect supercell, in the DFT code (256 atoms): 62 s on one H200.", "HSE06 relaxation and search for lower states, in the DFT code, 3 runs (256 atoms): 69 to 178 s each on one H200.", "HSE06 relaxations and searches for lower states under strain of the perfect supercell, in the DFT code, 4 runs (256 atoms): 112 to 215 s each on one H200.", "HSE06 relaxations and searches for lower states under strain of the perfect supercell, in the DFT code (256 atoms): 128 s on one H100.", "HSE06 relaxations and searches for lower states under strain, in the DFT code, 2 runs (256 atoms): 487 to 531 s each on one H200.", "HSE06 relaxations and searches for lower states under strain, in the DFT code (256 atoms): 1,225 s on one H100.", "DD-r²SCAN relaxation and search for lower states of the perfect supercell, in the DFT code (256 atoms): 93 s on one H100.", "DD-r²SCAN relaxation and search for lower states, in the DFT code, 3 runs (256 atoms): 100 to 209 s each on one H100.", "r²SCAN relaxation and search for lower states of the perfect supercell, in the DFT code (256 atoms): 180 s on 32 vCPUs (AMD EPYC).", "r²SCAN relaxation and search for lower states, in the DFT code, 3 runs (256 atoms): 523 to 946 s each on 32 vCPUs (AMD EPYC 9755)."]}